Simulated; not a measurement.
{"material": "C2/c Cu₆Sn₅(100) on R-3c AlF₃(10-14)", "family": "metals on semiconductors and insulators", "design": {"substrate": "AlF3", "film": "Cu6Sn5", "fit": 1}, "method": "One abrupt interface between two stoichiometric slabs in vacuum, at 0 K, with the film strained to the substrate. Indices are on the axes of each space group's standard setting. Each crystal was relaxed beforehand in r²SCAN+rVV10 in VASP. The learned potential PET-MAD ranked its faces and endings, and with D3 chose the arrangement, and but for magnetic metals and some other magnets set the film's thinning and inner displacements and each slab's far face, which DFT holds as they are. r²SCAN+rVV10 in our DFT code (PAW, 480 eV, dipole correction) relaxed up to 6 Å on each side of the interface, and the same atoms of each slab alone, for up to three pairs of endings. The values are those of the pair with the highest work of separation less the cost of its two cuts, which is the potential's less what the bare slabs gain in DFT. Band edges are those of the unstrained bulk crystals in HSE06, plus any spin–orbit shift from r²SCAN in VASP, lined up by the atoms' potentials in each slab's middle, and followed to the interface along any field there.", "check_against_measurements": {"summary": "The barriers were compared with published measurements on 249 pairs, whatever face was measured and with a pair's two barriers related by its measured gap, and were 0.45 eV off for electrons and 0.53 for holes (root mean square), with the largest misses on wide gaps. Their differences between two substrates under one metal beat predicting none, though for electrons only narrowly without the gaps of over 5 eV, but those between two metals on one substrate didn't: they were 0.44 eV off against 0.38, though 70% of those measured at 0.2 eV or more had the right sign. The works were compared with those of 62 pairs, mostly from liquid drops on ceramics or glass and then raised by 28% (the median by which the solid metals' calculated surface energies exceed their liquids' measured surface tensions), and were 0.76 J/m² too high on average, most of all on nitrides, SiC and diamond, and their differences were worse than predicting none (1.04 against 0.54 J/m²). The dipole is unchecked. Where two metals' barriers were calculated to differ by 0.65 eV or more, the measured difference was typically a third of that, so a ranking of metals is the calculation's, and may not hold in real contacts. The 25 electron barriers that were calculated at 0.6 eV or less, with 1.5 eV or more for holes, were 0.5 eV too low on average. About a fifth of the library was added after this comparison: most of its magnets, ordered alloys and semimetals, every crystal of over 24 atoms, and those with Pr, Nd or a noble gas. Eleven electron barriers with those metals, seven of them Cr's, were then 0.77 eV off, or 0.43 without Cr on BN, which was 2.2 eV too low. Three more were stopped unfinished.", "properties": {"electron barrier": {"bar": "missed, with an error in a change of substrate of 0.63 eV, against a bar of 0.40 and 1.31 for predicting no change", "least_change_taken_as_resolved": "0.65 eV"}, "hole barrier": {"bar": "missed, with an error in a change of substrate of 0.80 eV, against a bar of 0.40 and 1.71 for predicting no change", "least_change_taken_as_resolved": "0.8 eV"}}, "failed": {"a barrier's change between two metals on one substrate": "an error of 0.44 eV, against a bar of 0.40 and 0.38 for predicting no change", "work of separation": "an error in a change of 1.04 J/m², against a bar of 0.45 and 0.54 for predicting no change"}}, "known_limit": "Against measurements of liquid metals on crystals with a gap, this method's works of separation did worse than predicting no change. They are those of ideal, clean faces, and can be many times the measured ones, above all on diamond, SiC and nitrides. Our DFT code often warns that a k-mesh, which is shifted off Γ, lacks the crystal's symmetry. For 107 bulk crystals with that warning, the HSE06 gaps were within 0.1 eV of VASP's. Its effect on the slabs is untested.", "warnings": ["Nothing tests how far the two crystals would react in time, or whether this interface could be grown. Other faces, endings or oxygen contents can give very different values."], "caution": "Some of these results are doubtful; see the notes after them.", "substrate": {"formula": "AlF3", "space_group": "R-3c", "lattice_lengths_A": [4.795, 4.795, 12.48], "face": "(10-14)", "cells_in_the_ending": 1, "outer_planes_before_relaxing": "F₂, Al₂F₂ at 1.0 Å, F₂ at 2.0 Å, F₂ at 2.5 Å", "on_the_relaxed_bare_face": "each element's outermost atom lies at a depth of 0.0 Å for F and 1.5 Å for Al", "hse06_gap_eV": 10.75, "r2scan_rvv10_gap_without_spin_orbit_coupling_eV": 9.22, "spin_orbit_coupling_included": false, "bare_ionisation_energy_eV": 14.06, "bare_electron_affinity_eV": 3.31}, "film": {"formula": "Cu6Sn5", "space_group": "C2/c", "lattice_lengths_A": [10.944, 7.237, 9.824], "face": "(100)", "cells_in_the_ending": 1, "outer_planes_before_relaxing": "Cu₂Sn₂, Cu₄Sn₂ at 1.2 Å, Cu₂Sn₂ at 2.3 Å", "on_the_relaxed_bare_face": "each element's outermost atom lies at a depth of 0.0 Å for Sn and 0.4 Å for Cu", "note": "The lattice lengths are the unstrained crystal's, and the bare levels the strained film's.", "bare_work_function_eV": 4.41}, "fit": "1 cell of Cu₆Sn₅(100) on 2 of AlF₃(10-14), with [010] along [20-2-1], in 66.4 Å² and 194 atoms; the film is strained by −2.4% and −4.3% in the plane and +3.4% along its normal", "values": {"electron_barrier_eV": 2.47, "hole_barrier_eV": 8.28, "work_of_separation_J_per_m2": 0.3, "shortest_distance_across_A": 2.31, "interface_dipole_eV": -1.37}, "standard_errors": {"electron_barrier_eV": 0.07, "hole_barrier_eV": 0.07, "interface_dipole_eV": 0.06, "shortest_distance_across_A": 0.06}, "definitions": {"electron_barrier_eV": "The substrate's conduction edge less the Fermi level.", "hole_barrier_eV": "The Fermi level less the substrate's valence edge.", "work_of_separation_J_per_m2": "The energy to part the interface into two relaxed slabs, with the film still strained.", "shortest_distance_across_A": "The shortest distance between an atom of the substrate and one of the film.", "interface_dipole_eV": "How far joining raises the film's levels against the substrate's, from where a common vacuum level puts them.", "standard_errors": "Rough allowances for tied endings, a field in a slab, charge in r²SCAN's bands or a semimetal's gap on the k-mesh. They aren't statistical, and leave out the method's own error."}, "search": ["the learned potential PET-MAD, with D3's dispersion, relaxed 96 placings of 9 pairs of endings, and has a work of separation of 0.46 J/m² for this one", "AlF₃ ends, before relaxing and in one cell of its face, in F₂, Al₂F₂ at 1.0 Å, F₂ at 2.0 Å, F₂ at 2.5 Å", "Cu₆Sn₅ ends, before relaxing and in one cell of its face, in Cu₂Sn₂, Cu₄Sn₂ at 1.2 Å, Cu₂Sn₂ at 2.3 Å"], "other_endings": ["in the same DFT with AlF₃ ending in F, F at 0.5 Å, Al₂F₂ at 1.5 Å, F₂ at 2.5 Å (the cut goes through a plane of F₂, and leaves it partly filled, with F), which ranks 0.02 J/m² behind: electron barrier 2.48 eV, hole barrier 8.27 eV, dipole −1.37 eV and work of separation 0.30 J/m², with a bare ionisation energy of 14.06 eV for AlF₃ and Cu–F nearest across (its joined cell's furthest atom, of F, moved 1.76 Å; less sure, for a rearranged joined cell and a rearranged bare slab)", "in the same DFT with AlF₃ ending in F, F at 0.5 Å, Al₂F₂ at 1.5 Å, F₂ at 2.5 Å (the cut goes through a plane of F₂, and leaves it partly filled, with F) and Cu₆Sn₅ ending in Cu₂Sn₂, Cu₂Sn₂ at 1.1 Å, Cu₂Sn₂ at 2.2 Å, which ranks 0.03 J/m² behind: electron barrier 2.33 eV, hole barrier 8.42 eV, dipole −1.25 eV and work of separation 0.29 J/m², with a bare ionisation energy of 14.06 eV for AlF₃, a bare work function of 4.39 eV for Cu₆Sn₅ and Cu–F nearest across (its joined cell's furthest atom, of F, moved 2.40 Å; less sure, for a rearranged joined cell and a rearranged bare slab)", "another pair of endings ties with the first, in this ranking or in the potential's alone, so its values could have come first"], "bonding": "shortest distance across 2.31 Å (Cu–F, the film's atom first); contacts within 1.17 times their covalent radii and 0.7 Å of both atoms' shortest: none", "structure": {"cell_A": [[0.0, 6.925, 0.0], [-9.59, 0.0, 0.0], [0.0, 0.0, 51.2]], "symbols": "F F Al Al F F F F F F Al Al F F F F F F Al Al F F F F F F Al Al F F F F F F Al Al F F F F F F Al Al F F F F F F Al Al F F F F F F Al Al F F F F F F Al Al F F F F F F Al Al F F F F F F Al Al F F F F F F Al Al F F F F F F Al Al F F F F F F Al Al F F F F F F Al Al F F F F F F Al Al F F F F Cu Cu Sn Sn Sn Sn Cu Cu Sn Sn Cu Cu Cu Cu Cu Cu Sn Sn Cu Cu Sn Sn Cu Cu Sn Sn Sn Sn Cu Cu Sn Sn Cu Cu Cu Cu Cu Cu Sn Sn Cu Cu Sn Sn Cu Cu Sn Sn Sn Sn Cu Cu Sn Sn Cu Cu Cu Cu Cu Cu Sn Sn Cu Cu Sn Sn", "substrate_atoms": 128, "positions_from_the_learned_potential_A": [[-1.68, 4.71, 6.81], [-3.16, 1.26, 6.83], [-2.44, 1.04, 8.3], [-2.36, 4.5, 8.3], [-1.9, 2.76, 8.4], [-2.89, 6.22, 8.4], [-3.87, 4.08, 9.16], [-0.92, 0.62, 9.16], [-3.39, 1.33, 9.77], [-1.4, 4.8, 9.76], [-9.57, 4.33, 10.73], [-0.02, 0.87, 10.73], [-4.29, 6.07, 10.75], [-0.5, 2.61, 10.75], [-1.47, 0.45, 11.69], [-3.32, 3.91, 11.69], [-0.93, 4.59, 12.24], [-3.86, 1.13, 12.24], [-2.4, 0.71, 13.22], [-2.4, 4.18, 13.22], [-1.91, 2.44, 13.22], [-2.88, 5.91, 13.22], [-3.84, 3.77, 14.22], [-0.96, 0.31, 14.22], [-3.35, 0.98, 14.72], [-1.44, 4.44, 14.72], [0.0, 4.03, 15.72], [-0.0, 0.57, 15.72], [-4.31, 5.76, 15.72], [-0.48, 2.3, 15.72], [-1.44, 0.16, 16.71], [-3.35, 3.63, 16.71], [-0.96, 4.3, 17.21], [-3.84, 0.83, 17.21], [-2.4, 0.43, 18.21], [-2.4, 3.89, 18.21], [-1.91, 2.16, 18.21], [-2.88, 5.62, 18.21], [-3.84, 3.48, 19.21], [-0.96, 0.02, 19.21], [-3.35, 0.69, 19.71], [-1.44, 4.15, 19.71], [0.0, 3.75, 20.7], [-0.0, 0.29, 20.7], [-4.31, 5.48, 20.7], [-0.48, 2.02, 20.7], [-1.47, 6.78, 21.69], [-3.33, 3.33, 21.71], [-0.9, 4.02, 22.27], [-3.86, 0.54, 22.26], [-2.39, 0.13, 23.18], [-2.36, 3.59, 23.18], [-1.87, 1.86, 23.22], [-2.89, 5.31, 23.24], [-3.79, 3.09, 24.18], [-0.92, 6.62, 24.14], [-3.31, 0.39, 24.78], [-1.5, 3.85, 24.8], [-0.01, 3.46, 25.65], [-4.86, 6.84, 25.51], [-4.25, 5.15, 25.57], [-0.45, 1.7, 25.69], [-1.31, 6.39, 26.69], [-4.12, 3.24, 27.13], [-6.47, 4.71, 6.81], [-7.95, 1.26, 6.83], [-7.24, 1.04, 8.3], [-7.15, 4.5, 8.3], [-6.69, 2.76, 8.4], [-7.68, 6.22, 8.4], [-8.67, 4.08, 9.16], [-5.72, 0.62, 9.16], [-8.19, 1.33, 9.77], [-6.2, 4.8, 9.76], [-4.77, 4.33, 10.73], [-4.82, 0.87, 10.73], [-9.09, 6.07, 10.75], [-5.3, 2.61, 10.75], [-6.27, 0.45, 11.69], [-8.12, 3.91, 11.69], [-5.73, 4.59, 12.24], [-8.66, 1.13, 12.24], [-7.19, 0.71, 13.22], [-7.19, 4.18, 13.22], [-6.71, 2.44, 13.22], [-7.68, 5.91, 13.22], [-8.63, 3.77, 14.22], [-5.75, 0.31, 14.22], [-8.15, 0.98, 14.72], [-6.24, 4.44, 14.72], [-4.8, 4.03, 15.72], [-4.8, 0.57, 15.72], [-9.11, 5.76, 15.72], [-5.28, 2.3, 15.72], [-6.24, 0.16, 16.71], [-8.15, 3.63, 16.71], [-5.75, 4.3, 17.21], [-8.63, 0.83, 17.21], [-7.19, 0.43, 18.21], [-7.19, 3.89, 18.21], [-6.71, 2.16, 18.21], [-7.68, 5.62, 18.21], [-8.63, 3.48, 19.21], [-5.75, 0.02, 19.21], [-8.15, 0.69, 19.71], [-6.24, 4.15, 19.71], [-4.8, 3.75, 20.7], [-4.8, 0.29, 20.7], [-9.11, 5.48, 20.7], [-5.28, 2.02, 20.7], [-6.28, 6.8, 21.67], [-8.14, 3.31, 21.72], [-5.71, 4.01, 22.27], [-8.68, 0.56, 22.24], [-7.23, 0.12, 23.16], [-7.18, 3.58, 23.19], [-6.68, 1.85, 23.23], [-7.71, 5.3, 23.22], [-8.58, 3.12, 24.26], [-5.74, 6.57, 24.05], [-8.1, 0.39, 24.76], [-6.28, 3.84, 24.82], [-4.75, 3.41, 25.59], [-0.01, 6.86, 25.66], [-8.99, 5.17, 25.6], [-5.27, 1.66, 25.63], [-6.02, 6.49, 26.7], [-9.33, 3.43, 27.3], [-5.56, 5.91, 44.03], [-0.76, 0.32, 44.03], [-8.12, 5.77, 44.39], [-3.33, 0.45, 44.39], [-4.28, 3.74, 43.6], [-9.08, 2.49, 43.6], [-6.82, 3.66, 43.28], [-2.03, 2.57, 43.29], [-1.51, 5.27, 42.56], [-6.3, 0.96, 42.57], [-4.09, 6.22, 42.05], [-8.88, 0.01, 42.05], [-5.65, 3.1, 41.09], [-0.86, 3.13, 41.09], [-8.09, 2.09, 40.98], [-3.29, 4.15, 40.98], [-8.11, 4.63, 41.16], [-3.32, 1.6, 41.16], [-7.53, 6.8, 39.87], [-2.73, 6.36, 39.87], [-0.51, 0.78, 39.8], [-5.3, 5.45, 39.8], [-4.35, 3.09, 38.91], [-9.15, 3.14, 38.91], [-6.74, 2.06, 38.69], [-1.95, 4.16, 38.69], [-3.89, 0.7, 37.84], [-8.68, 5.53, 37.84], [-6.28, 6.61, 37.61], [-1.48, 6.55, 37.62], [-0.58, 2.02, 36.7], [-5.38, 4.22, 36.7], [-3.13, 2.94, 36.62], [-7.92, 3.29, 36.62], [-4.92, 6.58, 35.47], [-0.12, 6.58, 35.47], [-7.31, 5.45, 35.46], [-2.52, 0.78, 35.47], [-7.32, 1.05, 35.46], [-2.52, 5.18, 35.47], [-6.7, 3.29, 34.32], [-1.91, 2.94, 34.32], [-9.26, 4.21, 34.24], [-4.45, 2.02, 34.23], [-3.57, 6.58, 33.35], [-8.37, 6.56, 33.31], [-5.94, 5.52, 33.08], [-1.13, 0.72, 33.1], [-3.11, 4.21, 32.32], [-7.9, 2.03, 32.31], [-5.51, 3.13, 32.05], [-0.7, 3.1, 32.05], [-9.31, 5.45, 30.98], [-4.53, 0.78, 31.05], [-2.28, 6.46, 31.13], [-7.1, 6.71, 31.06], [-4.07, 3.19, 29.99], [-8.87, 3.01, 29.96], [-6.58, 1.96, 29.96], [-1.78, 4.24, 30.02], [-6.47, 4.45, 29.76], [-1.66, 1.76, 29.77], [-5.83, 6.78, 28.89], [-1.03, 6.36, 28.87], [-8.37, 0.7, 28.59], [-3.57, 5.6, 28.79]], "relaxed_positions_A": [[-1.68, 4.71, 6.81], [-3.16, 1.26, 6.83], [-2.44, 1.04, 8.3], [-2.36, 4.5, 8.3], [-1.9, 2.76, 8.4], [-2.89, 6.22, 8.4], [-3.87, 4.08, 9.16], [-0.92, 0.62, 9.16], [-3.39, 1.33, 9.77], [-1.4, 4.8, 9.76], [-9.57, 4.33, 10.73], [-0.02, 0.87, 10.73], [-4.29, 6.07, 10.75], [-0.5, 2.61, 10.75], [-1.47, 0.45, 11.69], [-3.32, 3.91, 11.69], [-0.93, 4.59, 12.24], [-3.86, 1.13, 12.24], [-2.4, 0.71, 13.22], [-2.4, 4.18, 13.22], [-1.91, 2.44, 13.22], [-2.88, 5.91, 13.22], [-3.84, 3.77, 14.22], [-0.96, 0.31, 14.22], [-3.35, 0.98, 14.72], [-1.44, 4.44, 14.72], [0.0, 4.03, 15.72], [0.0, 0.57, 15.72], [-4.31, 5.76, 15.72], [-0.48, 2.3, 15.72], [-1.44, 0.16, 16.71], [-3.35, 3.63, 16.71], [-0.96, 4.3, 17.21], [-3.84, 0.83, 17.21], [-2.4, 0.43, 18.21], [-2.4, 3.89, 18.21], [-1.91, 2.16, 18.21], [-2.88, 5.62, 18.21], [-3.84, 3.48, 19.21], [-0.96, 0.02, 19.21], [-3.35, 0.69, 19.71], [-1.44, 4.15, 19.71], [0.0, 3.75, 20.7], [0.0, 0.29, 20.7], [-4.31, 5.48, 20.7], [-0.48, 2.02, 20.7], [-1.46, 6.8, 21.67], [-3.33, 3.33, 21.68], [-0.92, 4.01, 22.23], [-3.84, 0.54, 22.22], [-2.38, 0.12, 23.21], [-2.37, 3.58, 23.18], [-1.88, 1.86, 23.18], [-2.87, 5.31, 23.19], [-3.8, 3.06, 24.14], [-0.9, 6.65, 24.11], [-3.33, 0.35, 24.75], [-1.5, 3.85, 24.77], [-0.02, 3.48, 25.64], [-4.87, 6.79, 25.57], [-4.26, 5.1, 25.5], [-0.46, 1.72, 25.65], [-1.35, 6.36, 26.6], [-3.98, 3.2, 27.07], [-6.47, 4.71, 6.81], [-7.95, 1.26, 6.83], [-7.24, 1.04, 8.3], [-7.15, 4.5, 8.3], [-6.69, 2.76, 8.4], [-7.68, 6.22, 8.4], [-8.67, 4.08, 9.16], [-5.72, 0.62, 9.16], [-8.19, 1.33, 9.77], [-6.2, 4.8, 9.76], [-4.77, 4.33, 10.73], [-4.82, 0.87, 10.73], [-9.09, 6.07, 10.75], [-5.3, 2.61, 10.75], [-6.27, 0.45, 11.69], [-8.12, 3.91, 11.69], [-5.73, 4.59, 12.24], [-8.66, 1.13, 12.24], [-7.19, 0.71, 13.22], [-7.19, 4.18, 13.22], [-6.71, 2.44, 13.22], [-7.68, 5.91, 13.22], [-8.63, 3.77, 14.22], [-5.75, 0.31, 14.22], [-8.15, 0.98, 14.72], [-6.24, 4.44, 14.72], [-4.8, 4.03, 15.72], [-4.8, 0.57, 15.72], [-9.11, 5.76, 15.72], [-5.28, 2.3, 15.72], [-6.24, 0.16, 16.71], [-8.15, 3.63, 16.71], [-5.75, 4.3, 17.21], [-8.63, 0.83, 17.21], [-7.19, 0.43, 18.21], [-7.19, 3.89, 18.21], [-6.71, 2.16, 18.21], [-7.68, 5.62, 18.21], [-8.63, 3.48, 19.21], [-5.75, 0.02, 19.21], [-8.15, 0.69, 19.71], [-6.24, 4.15, 19.71], [-4.8, 3.75, 20.7], [-4.8, 0.29, 20.7], [-9.11, 5.48, 20.7], [-5.28, 2.02, 20.7], [-6.28, 6.81, 21.65], [-8.14, 3.33, 21.71], [-5.73, 4.01, 22.24], [-8.65, 0.55, 22.21], [-7.21, 0.13, 23.18], [-7.18, 3.58, 23.21], [-6.69, 1.86, 23.19], [-7.67, 5.31, 23.2], [-8.59, 3.13, 24.24], [-5.7, 6.61, 24.02], [-8.11, 0.42, 24.71], [-6.26, 3.78, 24.79], [-4.73, 3.36, 25.6], [-0.0, 6.89, 25.69], [-9.01, 5.18, 25.54], [-5.26, 1.63, 25.66], [-6.18, 6.36, 26.54], [-9.31, 3.45, 27.28], [-5.61, 5.99, 44.01], [-0.81, 0.39, 44.01], [-8.17, 5.85, 44.37], [-3.37, 0.53, 44.37], [-4.33, 3.81, 43.58], [-9.12, 2.57, 43.58], [-6.87, 3.73, 43.26], [-2.08, 2.65, 43.27], [-1.56, 5.35, 42.54], [-6.35, 1.04, 42.55], [-4.14, 6.29, 42.02], [-8.93, 0.09, 42.03], [-5.7, 3.18, 41.07], [-0.91, 3.21, 41.07], [-8.13, 2.16, 40.96], [-3.34, 4.22, 40.96], [-8.16, 4.7, 41.14], [-3.36, 1.68, 41.14], [-7.58, 6.87, 39.85], [-2.78, 6.43, 39.85], [-0.55, 0.86, 39.78], [-5.35, 5.53, 39.78], [-4.4, 3.16, 38.89], [-9.2, 3.22, 38.89], [-6.79, 2.14, 38.67], [-2.0, 4.24, 38.66], [-3.94, 0.78, 37.82], [-8.73, 5.61, 37.82], [-6.33, 6.69, 37.59], [-1.52, 6.62, 37.6], [-0.63, 2.09, 36.68], [-5.43, 4.29, 36.68], [-3.18, 3.01, 36.6], [-7.97, 3.37, 36.6], [-4.96, 6.65, 35.45], [-0.17, 6.65, 35.45], [-7.36, 5.52, 35.44], [-2.57, 0.86, 35.45], [-7.37, 1.13, 35.44], [-2.56, 5.26, 35.45], [-6.75, 3.37, 34.3], [-1.96, 3.01, 34.3], [-9.3, 4.29, 34.22], [-4.5, 2.1, 34.21], [-3.64, 6.68, 33.31], [-8.45, 6.62, 33.27], [-6.0, 5.6, 33.05], [-1.2, 0.79, 33.06], [-3.2, 4.29, 32.3], [-8.0, 2.1, 32.29], [-5.62, 3.21, 32.0], [-0.82, 3.17, 32.0], [-9.38, 5.51, 30.95], [-4.61, 0.88, 31.01], [-2.35, 6.56, 31.1], [-7.16, 6.78, 31.06], [-4.21, 3.33, 29.95], [-9.02, 3.05, 29.94], [-6.69, 2.06, 29.92], [-1.9, 4.34, 29.97], [-6.65, 4.53, 29.56], [-1.88, 1.86, 29.53], [-5.91, 6.88, 28.88], [-1.08, 6.46, 28.89], [-8.41, 0.72, 28.53], [-3.61, 5.81, 28.69]], "largest_force_eV_per_A": 0.098}, "notes_on_the_results": {"warnings": ["The joined cell has rearranged, moving an atom of F in AlF₃ by 1.4 Å, and another search could end elsewhere."]}, "run_times": ["structure search with the learned potential PET-MAD and D3 (194 atoms): 1,338 s on 16 vCPUs (AMD EPYC).", "r²SCAN+rVV10 potentials and edges of a bulk crystal in our DFT code (8 atoms): 9 s on 16 vCPUs (AMD EPYC).", "HSE06 band edges of a bulk crystal in our DFT code (8 atoms): 10 s on 16 vCPUs (Intel Xeon).", "r²SCAN+rVV10 relaxation of a slab in our DFT code, 7 runs (66 to 194 atoms): 72 to 1,629 s each on 16 vCPUs (AMD EPYC, Intel Xeon).", "r²SCAN+rVV10 single point of a slab in our DFT code, 3 runs (194 atoms): 295 to 432 s each on 60 vCPUs (Intel Xeon).", "r²SCAN+rVV10 single point of a slab in our DFT code, 4 runs (66 to 128 atoms): 157 to 400 s each on 16 vCPUs (Intel Xeon)."]}